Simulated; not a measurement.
{"material": "P4/mcc NbTe₄(111) on R-3 In₆WO₁₂(0001)", "family": "metals on semiconductors and insulators", "design": {"substrate": "In6WO12", "film": "NbTe4", "fit": 1}, "method": "One abrupt interface between two stoichiometric slabs in vacuum, at 0 K, with the film strained to the substrate. Indices are on the axes of each space group's standard setting. Each crystal was relaxed beforehand in r²SCAN+rVV10 in VASP. The learned potential PET-MAD ranked its faces and endings, and with D3 chose the arrangement, and but for magnetic metals and some other magnets set the film's thinning and inner displacements and each slab's far face, which DFT holds as they are. r²SCAN+rVV10 in our DFT code (PAW, 480 eV, dipole correction) relaxed up to 6 Å on each side of the interface, and the same atoms of each slab alone, for up to three pairs of endings. The values are those of the pair with the highest work of separation less the cost of its two cuts, which is the potential's less what the bare slabs gain in DFT. Band edges are those of the unstrained bulk crystals in HSE06, plus any spin–orbit shift from r²SCAN in VASP, lined up by the atoms' potentials in each slab's middle, and followed to the interface along any field there.", "check_against_measurements": {"summary": "The barriers were compared with published measurements on 249 pairs, whatever face was measured and with a pair's two barriers related by its measured gap, and were 0.45 eV off for electrons and 0.53 for holes (root mean square), with the largest misses on wide gaps. Their differences between two substrates under one metal beat predicting none, though for electrons only narrowly without the gaps of over 5 eV, but those between two metals on one substrate didn't: they were 0.44 eV off against 0.38, though 70% of those measured at 0.2 eV or more had the right sign. The works were compared with those of 62 pairs, mostly from liquid drops on ceramics or glass and then raised by 28% (the median by which the solid metals' calculated surface energies exceed their liquids' measured surface tensions), and were 0.76 J/m² too high on average, most of all on nitrides, SiC and diamond, and their differences were worse than predicting none (1.04 against 0.54 J/m²). The dipole is unchecked. Where two metals' barriers were calculated to differ by 0.65 eV or more, the measured difference was typically a third of that, so a ranking of metals is the calculation's, and may not hold in real contacts. The 25 electron barriers that were calculated at 0.6 eV or less, with 1.5 eV or more for holes, were 0.5 eV too low on average. About a fifth of the library was added after this comparison: most of its magnets, ordered alloys and semimetals, every crystal of over 24 atoms, and those with Pr, Nd or a noble gas. Eleven electron barriers with those metals, seven of them Cr's, were then 0.77 eV off, or 0.43 without Cr on BN, which was 2.2 eV too low. Three more were stopped unfinished.", "properties": {"electron barrier": {"bar": "missed, with an error in a change of substrate of 0.63 eV, against a bar of 0.40 and 1.31 for predicting no change", "least_change_taken_as_resolved": "0.65 eV"}, "hole barrier": {"bar": "missed, with an error in a change of substrate of 0.80 eV, against a bar of 0.40 and 1.71 for predicting no change", "least_change_taken_as_resolved": "0.8 eV"}}, "failed": {"a barrier's change between two metals on one substrate": "an error of 0.44 eV, against a bar of 0.40 and 0.38 for predicting no change", "work of separation": "an error in a change of 1.04 J/m², against a bar of 0.45 and 0.54 for predicting no change"}}, "known_limit": "Against measurements of liquid metals on crystals with a gap, this method's works of separation did worse than predicting no change. They are those of ideal, clean faces, and can be many times the measured ones, above all on diamond, SiC and nitrides.", "warnings": ["Nothing tests how far the two crystals would react in time, or whether this interface could be grown. Other faces, endings or oxygen contents can give very different values."], "caution": "Some of these results are doubtful; see the notes after them.", "substrate": {"formula": "In6WO12", "space_group": "R-3", "lattice_lengths_A": [9.497, 9.497, 8.948], "face": "(0001)", "cells_in_the_ending": 1, "outer_planes_before_relaxing": "O₃, O₃ at 0.5 Å, In₃W at 0.9 Å, In₃ at 1.3 Å", "on_the_relaxed_bare_face": "each element's outermost atom lies at a depth of 0.0 Å for O, 0.8 Å for W and 0.9 Å for In", "hse06_gap_eV": 3.72, "r2scan_rvv10_gap_without_spin_orbit_coupling_eV": 2.7, "spin_orbit_coupling_included": true, "bare_ionisation_energy_eV": 8.07, "bare_electron_affinity_eV": 4.35}, "film": {"formula": "NbTe4", "space_group": "P4/mcc", "lattice_lengths_A": [6.55, 6.55, 6.895], "face": "(111)", "cells_in_the_ending": 1, "outer_planes_before_relaxing": "Te, NbTe at 0.7 Å, Te at 1.1 Å, Te₂ at 1.8 Å (the cut goes through a plane of Te₂, and leaves it partly filled, with Te)", "on_the_relaxed_bare_face": "each element's outermost atom lies at a depth of 0.0 Å for Te and 1.5 Å for Nb", "note": "The lattice lengths are the unstrained crystal's, and the bare levels the strained film's.", "bare_work_function_eV": 4.52}, "fit": "1 cell of NbTe₄(111) on 1 of In₆WO₁₂(0001), with [10-1] along [11-20], in 78.1 Å² and 163 atoms; the film is strained by +2.5% and −1.0% in the plane and −0.4% along its normal", "values": {"electron_barrier_eV": 0.32, "hole_barrier_eV": 3.4, "work_of_separation_J_per_m2": 0.47, "shortest_distance_across_A": 1.94, "interface_dipole_eV": -0.14}, "standard_errors": {"electron_barrier_eV": 0.2, "hole_barrier_eV": 0.2, "interface_dipole_eV": 0.2}, "definitions": {"electron_barrier_eV": "The substrate's conduction edge less the Fermi level.", "hole_barrier_eV": "The Fermi level less the substrate's valence edge.", "work_of_separation_J_per_m2": "The energy to part the interface into two relaxed slabs, with the film still strained.", "shortest_distance_across_A": "The shortest distance between an atom of the substrate and one of the film.", "interface_dipole_eV": "How far joining raises the film's levels against the substrate's, from where a common vacuum level puts them.", "standard_errors": "Rough allowances for tied endings, a field in a slab, charge in r²SCAN's bands or a semimetal's gap on the k-mesh. They aren't statistical, and leave out the method's own error."}, "search": ["the learned potential PET-MAD, with D3's dispersion, relaxed 32 placings, and has a work of separation of 0.58 J/m² for this one", "In₆WO₁₂ ends, before relaxing and in one cell of its face, in O₃, O₃ at 0.5 Å, In₃W at 0.9 Å, In₃ at 1.3 Å", "NbTe₄ ends, before relaxing and in one cell of its face, in Te, NbTe at 0.7 Å, Te at 1.1 Å, Te₂ at 1.8 Å (the cut goes through a plane of Te₂, and leaves it partly filled, with Te)"], "other_endings": [], "bonding": "shortest distance across 1.94 Å (Nb–O, the film's atom first); contacts within 1.17 times their covalent radii and 0.7 Å of both atoms' shortest: Nb–O 1.3 per nm² at 1.94 Å, Te–In 2.6 per nm² at 3.01–3.10 Å", "structure": {"cell_A": [[9.497, 0.0, 0.0], [-4.748, 8.224, 0.0], [0.0, 0.0, 46.08]], "symbols": "O O O O O O In In In W In In In O O O O O O O O O O O O In In In W In In In O O O O O O O O O O O O In In In W In In In O O O O O O O O O O O O In In In W In In In O O O O O O O O O O O O In In In W In In In O O O O O O O O O O O O In In In W In In In O O O O O O O O O O O O In In In W In In In O O O O O O Te Te Nb Te Te Te Te Nb Te Te Te Te Nb Te Te Te Te Nb Te Te Te Te Nb Te Te Te Te Nb Te Te", "substrate_atoms": 133, "positions_from_the_learned_potential_A": [[0.8, 1.42, 6.76], [-3.93, 6.83, 6.75], [3.12, 8.22, 6.75], [4.02, 0.94, 7.19], [3.56, 4.27, 7.19], [6.67, 3.01, 7.19], [5.52, 4.82, 7.66], [6.16, 1.03, 7.66], [2.56, 2.37, 7.67], [9.49, 0.0, 7.58], [-0.98, 3.37, 8.1], [-1.34, 7.39, 8.1], [2.32, 5.69, 8.1], [0.89, 7.21, 8.25], [1.05, 3.85, 8.25], [-1.94, 5.39, 8.25], [4.11, 6.69, 8.87], [8.49, 1.32, 8.87], [1.65, 0.22, 8.87], [5.49, 4.18, 9.74], [5.62, 1.39, 9.74], [3.14, 2.66, 9.74], [-0.86, 3.71, 10.27], [-1.11, 7.11, 10.27], [1.97, 5.63, 10.27], [0.88, 7.52, 10.58], [1.32, 3.7, 10.58], [-2.21, 5.23, 10.58], [4.75, 2.74, 10.83], [3.89, 6.21, 10.97], [8.17, 1.75, 10.97], [2.18, 0.27, 10.97], [0.85, 1.81, 11.35], [-3.61, 6.59, 11.35], [2.76, 8.05, 11.35], [4.09, 1.28, 11.85], [3.81, 4.05, 11.85], [6.35, 2.9, 11.85], [0.66, 6.95, 12.71], [0.94, 4.18, 12.71], [-1.6, 5.32, 12.71], [3.9, 6.42, 13.22], [8.36, 1.64, 13.22], [1.98, 0.16, 13.22], [0.86, 2.05, 13.57], [-3.4, 6.45, 13.57], [2.54, 7.94, 13.57], [0.0, 5.48, 13.77], [3.88, 0.69, 13.97], [3.4, 4.52, 13.97], [6.96, 3.02, 13.97], [5.6, 4.54, 14.32], [5.88, 1.1, 14.32], [2.76, 2.58, 14.32], [-0.66, 4.02, 14.83], [-0.94, 6.79, 14.83], [1.6, 5.64, 14.83], [0.66, 1.47, 15.69], [-3.81, 6.92, 15.69], [3.15, 8.06, 15.69], [3.9, 0.94, 16.2], [3.61, 4.38, 16.2], [6.73, 2.9, 16.2], [5.61, 4.8, 16.56], [6.1, 0.97, 16.56], [2.54, 2.46, 16.56], [0.0, 0.0, 16.75], [-0.86, 3.43, 16.95], [-1.35, 7.26, 16.95], [2.21, 5.76, 16.95], [0.85, 7.28, 17.3], [1.13, 3.85, 17.3], [-1.98, 5.32, 17.3], [4.09, 6.76, 17.81], [8.56, 1.3, 17.81], [1.6, 0.16, 17.81], [5.41, 4.21, 18.68], [5.69, 1.44, 18.68], [3.15, 2.58, 18.68], [-0.85, 3.68, 19.19], [-1.13, 7.12, 19.19], [1.98, 5.65, 19.19], [0.86, 7.54, 19.54], [1.35, 3.71, 19.54], [-2.21, 5.2, 19.54], [4.75, 2.74, 19.74], [3.88, 6.17, 19.93], [8.15, 1.78, 19.93], [2.21, 0.28, 19.93], [0.85, 1.8, 20.29], [-3.61, 6.59, 20.29], [2.76, 8.06, 20.29], [4.09, 1.28, 20.8], [3.81, 4.05, 20.8], [6.35, 2.9, 20.8], [0.69, 6.94, 21.67], [0.95, 4.18, 21.68], [-1.58, 5.38, 21.66], [3.9, 6.41, 22.19], [8.37, 1.61, 22.18], [1.95, 0.17, 22.23], [0.86, 2.05, 22.53], [-3.42, 6.42, 22.45], [2.58, 7.96, 22.52], [0.02, 5.5, 22.67], [3.86, 0.7, 22.92], [3.4, 4.5, 22.89], [6.95, 2.98, 22.87], [5.6, 4.51, 23.27], [5.85, 1.09, 23.25], [2.74, 2.59, 23.35], [-0.71, 4.02, 23.7], [-0.89, 6.81, 23.8], [1.63, 5.6, 23.78], [0.55, 1.57, 24.78], [-3.92, 6.85, 24.58], [3.12, 8.1, 24.68], [3.89, 0.97, 25.25], [3.72, 4.37, 25.36], [6.8, 2.8, 25.16], [5.75, 4.71, 25.43], [6.07, 0.84, 25.41], [2.5, 2.51, 25.56], [-4.64, 8.08, 25.74], [-0.72, 3.38, 25.71], [-1.26, 7.15, 25.89], [2.23, 5.86, 25.84], [0.8, 7.26, 26.38], [1.16, 4.01, 26.28], [-1.92, 5.2, 26.33], [3.95, 6.91, 26.8], [-0.67, 1.45, 27.05], [-3.05, 8.14, 26.63], [3.41, 0.09, 39.33], [7.94, 0.01, 38.64], [1.08, 0.68, 37.8], [-2.9, 6.26, 38.49], [-0.59, 2.82, 38.14], [0.71, 5.52, 37.43], [3.09, 2.33, 36.82], [-1.13, 7.57, 36.53], [6.32, 0.4, 36.3], [-3.8, 8.07, 35.28], [4.03, 5.66, 35.48], [-1.39, 5.17, 34.98], [1.26, 6.24, 34.71], [1.88, 3.39, 34.4], [4.23, 0.04, 33.83], [5.64, 2.69, 33.54], [3.06, 7.57, 32.8], [3.81, 4.75, 32.72], [-3.04, 5.71, 32.48], [1.18, 5.56, 31.93], [-0.61, 3.04, 31.55], [3.36, 2.38, 31.09], [6.1, 3.36, 30.82], [6.51, 0.48, 30.22], [4.35, 5.47, 29.92], [-3.89, 8.05, 29.81], [-1.3, 4.59, 29.29], [-0.92, 1.83, 28.88], [1.96, 2.87, 28.67], [5.75, 2.3, 28.16]], "relaxed_positions_A": [[0.8, 1.42, 6.76], [-3.93, 6.83, 6.75], [3.12, 8.22, 6.75], [4.02, 0.94, 7.19], [3.56, 4.27, 7.19], [6.67, 3.01, 7.19], [5.52, 4.82, 7.66], [6.16, 1.03, 7.66], [2.56, 2.37, 7.67], [9.49, 0.0, 7.58], [-0.98, 3.37, 8.1], [-1.34, 7.39, 8.1], [2.32, 5.69, 8.1], [0.89, 7.21, 8.25], [1.05, 3.85, 8.25], [-1.94, 5.39, 8.25], [4.11, 6.69, 8.87], [8.49, 1.32, 8.87], [1.65, 0.22, 8.87], [5.49, 4.18, 9.74], [5.62, 1.39, 9.74], [3.14, 2.66, 9.74], [-0.86, 3.71, 10.27], [-1.11, 7.11, 10.27], [1.97, 5.63, 10.27], [0.88, 7.52, 10.58], [1.32, 3.7, 10.58], [-2.21, 5.23, 10.58], [4.75, 2.74, 10.83], [3.89, 6.21, 10.97], [8.17, 1.75, 10.97], [2.18, 0.27, 10.97], [0.85, 1.81, 11.35], [-3.61, 6.59, 11.35], [2.76, 8.05, 11.35], [4.09, 1.28, 11.85], [3.81, 4.05, 11.85], [6.35, 2.9, 11.85], [0.66, 6.95, 12.71], [0.94, 4.18, 12.71], [-1.6, 5.32, 12.71], [3.9, 6.42, 13.22], [8.36, 1.64, 13.22], [1.98, 0.16, 13.22], [0.86, 2.05, 13.57], [-3.4, 6.45, 13.57], [2.54, 7.94, 13.57], [0.0, 5.48, 13.77], [3.88, 0.69, 13.97], [3.4, 4.52, 13.97], [6.96, 3.02, 13.97], [5.6, 4.54, 14.32], [5.88, 1.1, 14.32], [2.76, 2.58, 14.32], [-0.66, 4.02, 14.83], [-0.94, 6.79, 14.83], [1.6, 5.64, 14.83], [0.66, 1.47, 15.69], [-3.81, 6.92, 15.69], [3.15, 8.06, 15.69], [3.9, 0.94, 16.2], [3.61, 4.38, 16.2], [6.73, 2.9, 16.2], [5.61, 4.8, 16.56], [6.1, 0.97, 16.56], [2.54, 2.46, 16.56], [0.0, 0.0, 16.75], [-0.86, 3.43, 16.95], [-1.35, 7.26, 16.95], [2.21, 5.76, 16.95], [0.85, 7.28, 17.3], [1.13, 3.85, 17.3], [-1.98, 5.32, 17.3], [4.09, 6.76, 17.81], [8.56, 1.3, 17.81], [1.6, 0.16, 17.81], [5.41, 4.21, 18.68], [5.69, 1.44, 18.68], [3.15, 2.58, 18.68], [-0.85, 3.68, 19.19], [-1.13, 7.12, 19.19], [1.98, 5.65, 19.19], [0.86, 7.54, 19.54], [1.35, 3.71, 19.54], [-2.21, 5.2, 19.54], [4.75, 2.74, 19.74], [3.88, 6.17, 19.93], [8.15, 1.78, 19.93], [2.21, 0.28, 19.93], [0.85, 1.8, 20.29], [-3.61, 6.59, 20.29], [2.76, 8.06, 20.29], [4.09, 1.28, 20.8], [3.81, 4.05, 20.8], [6.35, 2.9, 20.8], [0.69, 6.93, 21.62], [0.94, 4.18, 21.64], [-1.59, 5.38, 21.63], [3.91, 6.41, 22.16], [8.37, 1.61, 22.15], [1.95, 0.18, 22.2], [0.84, 2.07, 22.57], [-3.4, 6.43, 22.49], [2.57, 7.94, 22.54], [0.02, 5.5, 22.66], [3.83, 0.72, 22.95], [3.43, 4.52, 22.95], [6.95, 2.97, 22.88], [5.62, 4.51, 23.27], [5.84, 1.07, 23.23], [2.73, 2.61, 23.34], [-0.66, 4.0, 23.67], [-0.92, 6.8, 23.76], [1.63, 5.65, 23.74], [0.58, 1.56, 24.74], [-3.94, 6.85, 24.58], [3.11, 8.11, 24.67], [3.87, 0.96, 25.2], [3.7, 4.39, 25.27], [6.83, 2.79, 25.08], [5.73, 4.67, 25.49], [6.07, 0.86, 25.44], [2.5, 2.5, 25.6], [-4.66, 8.1, 25.75], [-0.74, 3.38, 25.72], [-1.27, 7.15, 25.88], [2.22, 5.87, 25.84], [0.78, 7.26, 26.33], [1.14, 4.05, 26.17], [-1.91, 5.21, 26.25], [3.91, 6.91, 26.78], [-0.65, 1.45, 26.97], [-3.05, 8.12, 26.62], [3.35, 0.21, 39.25], [7.88, 0.13, 38.56], [1.02, 0.8, 37.72], [-2.97, 6.37, 38.41], [-0.66, 2.93, 38.07], [0.64, 5.63, 37.35], [3.02, 2.44, 36.74], [-1.19, 7.69, 36.45], [6.25, 0.52, 36.23], [-3.86, 8.18, 35.2], [3.96, 5.77, 35.4], [-1.46, 5.28, 34.9], [1.2, 6.35, 34.63], [1.81, 3.5, 34.32], [4.17, 0.16, 33.75], [5.65, 2.71, 33.49], [3.12, 7.57, 32.75], [3.91, 4.71, 32.55], [-2.97, 5.76, 32.38], [1.2, 5.48, 31.91], [-0.61, 2.99, 31.49], [3.4, 2.36, 31.0], [6.11, 3.38, 30.75], [6.57, 0.47, 30.3], [4.37, 5.5, 29.83], [-3.86, 8.05, 29.71], [-1.28, 4.58, 29.22], [-0.97, 1.81, 28.85], [1.93, 2.94, 28.62], [5.76, 2.41, 28.01]], "largest_force_eV_per_A": 0.039}, "notes_on_the_results": {"warnings": ["The Fermi level has reached r²SCAN's own conduction band, whose carriers hold it back, so the barriers are less sure. The edges are read just behind the relaxed atoms."]}, "run_times": ["structure search with the learned potential PET-MAD and D3 (163 atoms): 785 s on 16 vCPUs (AMD EPYC).", "r²SCAN+rVV10 potentials and edges of a bulk crystal in our DFT code (19 atoms): 9 s on 16 vCPUs (Intel Xeon).", "HSE06 band edges of a bulk crystal in our DFT code (19 atoms): 12 s on 60 vCPUs (AMD EPYC).", "r²SCAN+rVV10 relaxation of a slab in our DFT code, 3 runs (30 to 163 atoms): 44 to 570 s each on 16 vCPUs (AMD EPYC, Intel Xeon).", "r²SCAN+rVV10 single point of a slab in our DFT code, 3 runs (30 to 163 atoms): 38 to 435 s each on 16 vCPUs (Intel Xeon)."]}